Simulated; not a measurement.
{"property": "nucleation of a metal on a surface: a small cluster, flat against heaped", "metal": "Nb", "atoms": 4, "substrate": "θ-TaN(0001), with a full layer of NH in the places of the next N", "series": ["Nb clusters on θ-TaN(0001), with a full layer of NH in the places of the next N, by the number of atoms", "Clusters of 4 atoms on θ-TaN(0001), with a full layer of NH in the places of the next N, by the metal", "Clusters of 4 Nb atoms, by the substrate"], "slab": "The slab was cut from the bulk crystal, with 7 atomic layers, and Ta outermost on both sides before its top was covered. The lowest 3 are held at the bulk's places. Its cell has 108 atoms. θ-TaN has the structure of WC, and isn't the usual hexagonal phase, ε. Barrier films are mostly cubic or amorphous. The full, ordered layer is an idealised ending.", "method": "Plane-wave PAW DFT, with a dipole correction, a 3×3 k-mesh and 0.15 eV of Gaussian smearing, from which the energies are extrapolated to none. PBEsol (cutoff 510 eV) chose the structures. r²SCAN+rVV10 (510 eV) and RPBE (510 eV) relaxed those again wherever they give a value, with no wider search. All are on r²SCAN+rVV10's lattice. In the DFT code each final energy had a search for lower electronic states with collinear spins, which doesn't try every magnetic order. There is no spin–orbit, zero-point or thermal term, and no vibrations were calculated. The free atom is in each method's lowest state, which needn't be the real atom's.", "search": "The learned potentials PET-MAD-S v1.6.0 and PET-OMat-S v1.0.0 (with D3) and a third one relaxed 522 random, grown and altered starts, some of them as deep as the lone adatom, and any that split or came within 4.3 Å of its periodic image was dropped. PBEsol at 450 eV on a 2×2 k-mesh shifted off Γ began to relax 33 of their low structures, and went on with 15, of which 5 had the full settings. A potential also chose some of the relaxations' steps, but every structure here ends on DFT's own forces (at most 0.06 eV/Å, or 0.08 in the other relaxed methods).", "definitions": "A cluster is heaped if an atom sits on top of others, or stands over 1.2 Å above one and clearly further from the slab, so an upright one counts. Any other is called flat, and can be tilted, puckered or even three-dimensional. Either may be a saddle. One under which a bond of the slab has parted counts apart, as reacted. Reactions, alloying and defects weren't searched for. But for their difference, the energies are of the lower of flat and heaped, and a positive binding is a gain.", "known_errors": "This method missed our own marks against measurements. In r²SCAN+rVV10, dimers' binding on metals had a median error of 47% (0.09 eV; always guessing the measured median gives 34%), too strong in 6 of 14, with the right sign in 10 of 11 changes over 0.1 eV. Lone atoms' binding, nearly all on metals, had a median error of 26% (0.53 eV; always guessing the measured median gives 15%), too strong in 21 of 26, with the right sign in 48 of 62 changes over 0.1 eV. Whether the flat cluster of six is the lower gave the observed wetting in 50 of 59 pairs, and wrongly said 'wets' in 9 and 'does not wet' in 0, while guessing that metals alone are wetted gets 50. No nitride, silica or passivated face was among these. A search of twice the effort from another seed, on 25 random pairs of this sort, ended over 0.1 eV lower for 8 of 129 structures and as much higher for 1 (by at most 1.2 eV, or 11% of that one's binding against free atoms). It found 6 forms that the first hadn't, and missed 3. With a denser mesh (and a metal one layer thicker) or a wider sheet, the binding per atom of 12 clusters of four against free atoms moved by at most 0.09 eV (2%). Heaped less flat moved by at most 0.11 eV (10% of its mean size), but for one case whose new search missed the lowest heap, by 2.0 eV.", "doubts": ["Some of these results are doubtful; see the notes after them."], "energies_eV": {"heaped less flat, for the whole cluster (positive if flat is lower)": {"PBEsol": -3.48, "r²SCAN+rVV10": -3.22, "RPBE": -3.23}, "binding per atom, against lone adatoms": {"PBEsol": -0.11, "r²SCAN+rVV10": -0.22, "RPBE": 0.03}, "binding of the last atom, against a lone adatom": {"PBEsol": 0.82, "r²SCAN+rVV10": 0.68, "RPBE": 1.09}, "energy per atom over the bulk metal": {"PBEsol": 1.91, "r²SCAN+rVV10": 1.85, "RPBE": 1.95}, "binding per atom, against free atoms": {"PBEsol": 5.79, "r²SCAN+rVV10": 4.91, "RPBE": 4.44}, "binding against two clusters, of 2 and 2 atoms": {"PBEsol": 0.42, "r²SCAN+rVV10": 0.28, "RPBE": 1.09}}, "agreement_on_the_sign": {"heaped less flat, for the whole cluster (positive if flat is lower)": "all 3 methods agree", "binding per atom, against lone adatoms": "too close to tell, as a value is within 0.04 eV of zero"}, "reacted_over_the_lowest_intact_in_PBEsol_eV": -6.72, "structures_in_PBEsol": {"surface_cell_ang": [[10.15, 0.0], [-5.07, 8.79]], "flat": {"shape": "planar", "raised_atoms": 0, "distances_between_neighbours_ang": [2.36, 2.44, 2.46, 2.55, 2.82], "each_atom's_nearest_in_the_slab_ang": ["N 2.19, N 2.26, H 2.37, N 2.40, H 2.48", "H 2.12, N 2.12", "N 2.10, H 2.31", "N 2.09, H 2.25, H 2.39"], "heights_over_the_clean_slab's_highest_atom_but_H_ang": [1.64, 2.19, 2.07, 1.9], "largest_move_of_a_slab_atom_but_H_ang": 0.19, "bader_charge_e": 1.96, "atoms'_Hirshfeld_moments_muB": [-0.3, 0.0, -0.3, -0.2], "moment_of_the_cell_muB": -0.9, "work_function_eV": 3.27, "binding_within_the_cluster_lifted_off_and_frozen_eV": 15.05, "binding_of_that_frozen_cluster_to_the_slab_eV": 4.63, "distance_to_its_periodic_image_ang": 6.9, "atoms_from_its_middle_ang": ["Nb 1.42 -0.08 -0.31", "Nb -1.34 0.08 0.24", "Nb -0.06 -2.00 0.12", "Nb -0.02 2.01 -0.05"], "nearest_slab_atoms_ang": ["N 0.85 1.37 -1.84", "N 0.82 -1.70 -1.77", "H -2.24 -0.97 -1.37", "N -1.73 -0.14 -1.84", "H 1.72 1.95 -1.47", "H 1.66 -2.30 -1.41", "H -2.08 2.85 -0.90", "N 3.27 -0.17 -1.83", "H -1.98 -3.21 -0.91", "N -1.74 2.74 -1.88", "H 0.89 4.35 -0.90", "H 3.96 -0.16 -1.06", "N -1.75 -3.09 -1.91", "H 0.82 -4.62 -0.89", "N 0.82 4.24 -1.92", "Ta -0.01 -0.18 -3.17", "Ta -0.06 2.77 -3.16", "H -4.25 1.33 -0.91", "Ta 2.54 1.28 -3.21"]}, "heaped": {"shape": "three-dimensional", "raised_atoms": 1, "distances_between_neighbours_ang": [2.6, 2.6, 2.6, 2.77, 2.77, 2.77], "each_atom's_nearest_in_the_slab_ang": ["N 2.08, N 2.08, N 2.15", "N 2.08, N 2.08, N 2.15", "N 2.08, N 2.08, N 2.15", "N 3.56"], "heights_over_the_clean_slab's_highest_atom_but_H_ang": [1.24, 1.24, 1.24, 3.29], "largest_move_of_a_slab_atom_but_H_ang": 0.61, "bader_charge_e": 2.66, "atoms'_Hirshfeld_moments_muB": [0.1, 0.1, 0.1, 1.0], "moment_of_the_cell_muB": 1.4, "work_function_eV": 3.22, "binding_within_the_cluster_lifted_off_and_frozen_eV": 15.18, "binding_of_that_frozen_cluster_to_the_slab_eV": 7.99, "distance_to_its_periodic_image_ang": 7.9, "atoms_from_its_middle_ang": ["Nb -0.80 1.38 -0.51", "Nb -0.80 -1.38 -0.51", "Nb 1.60 0.00 -0.51", "Nb 0.00 0.00 1.54"], "nearest_slab_atoms_ang": ["N -2.13 0.00 -1.32", "N 1.06 1.84 -1.32", "N 1.06 -1.84 -1.32", "N -1.72 -2.98 -1.63", "N -1.72 2.98 -1.63", "N 3.44 0.00 -1.63", "H 4.05 0.00 -0.78", "H -2.02 -3.51 -0.78", "H -2.02 3.51 -0.78", "H 1.47 -2.55 -0.66", "H 1.47 2.55 -0.66", "H -2.95 0.00 -0.66", "Ta 0.00 0.00 -3.00", "Ta 2.54 1.48 -2.94", "Ta 2.54 -1.48 -2.94", "Ta 0.01 -2.94 -2.94", "Ta 0.01 2.94 -2.94", "Ta -2.55 -1.46 -2.94", "Ta -2.55 1.46 -2.94"]}, "reacted": {"shape": "planar", "distances_between_neighbours_ang": [2.55, 2.57, 2.8, 2.89, 2.92], "each_atom's_nearest_in_the_slab_ang": ["H 1.94, H 1.97, N 2.12, N 2.16, N 2.23", "H 1.96, H 1.96, N 1.97, N 1.99, N 2.17", "H 1.95, H 2.00, N 2.01, N 2.13, N 2.23", "H 1.94, H 1.95, N 2.07, N 2.32, N 2.33"], "heights_over_the_clean_slab's_highest_atom_but_H_ang": [1.45, 1.2, 1.35, 1.56], "slab_bonds_parted": {"H–N": 4}, "largest_move_of_a_slab_atom_but_H_ang": 0.15, "bader_charge_e": 5.72, "atoms'_Hirshfeld_moments_muB": [0.0, 0.0, 0.0, 0.0], "moment_of_the_cell_muB": 0.0, "work_function_eV": 3.62, "distance_to_its_periodic_image_ang": 5.6, "atoms_from_its_middle_ang": ["Nb 1.26 0.67 0.06", "Nb -1.16 2.05 -0.19", "Nb -1.23 -0.84 -0.04", "Nb 1.12 -1.87 0.17"], "nearest_slab_atoms_ang": ["H 2.03 -0.59 1.32", "H -0.48 -2.09 1.25", "H 0.17 1.82 1.23", "H -1.71 0.71 1.13", "N -2.08 0.75 -1.34", "N 0.47 2.24 -1.30", "N -2.08 -2.13 -1.32", "N 0.44 -0.66 -1.36", "N 2.97 0.79 -1.26", "N -2.08 3.71 -1.25", "N 0.48 -3.56 -1.29", "N 2.93 -2.14 -1.27", "H -2.39 4.19 -0.38", "H 3.69 0.72 -0.52", "H 0.04 -4.05 -0.49", "H 3.61 -2.08 -0.49", "Ta -0.39 0.81 -2.68", "Ta -2.94 2.26 -2.61", "Ta -0.40 -2.15 -2.63", "Ta -0.38 3.74 -2.59", "Ta -2.93 -0.68 -2.61", "Ta 2.16 -0.68 -2.62", "Ta 2.16 2.27 -2.59", "H -4.56 -0.67 -0.36"]}}, "lone_adatom": {"binding_against_the_free_atom_eV": {"PBEsol": 5.9, "r²SCAN+rVV10": 5.12, "RPBE": 4.41}, "in_PBEsol": {"each_atom's_nearest_in_the_slab_ang": ["N 1.97, N 1.97, N 1.97"], "heights_over_the_clean_slab's_highest_atom_but_H_ang": [1.08], "largest_move_of_a_slab_atom_but_H_ang": 0.16, "bader_charge_e": 1.27, "atoms'_Hirshfeld_moments_muB": [0.7], "moment_of_the_cell_muB": 0.9, "work_function_eV": 2.78}}, "free_atom's_unpaired_electrons": {"PBEsol": 5.0, "r²SCAN+rVV10": 5.0, "RPBE": 5.0}, "bulk_metal_cohesive_energy_eV": {"PBEsol": 7.7, "r²SCAN+rVV10": 6.76, "RPBE": 6.39}, "clean_slab_in_PBEsol": {"work_function_eV": 2.85}, "other_runs": "Those of the lone adatom, the clean slab and the other references are in this pair's record of two atoms, and each smaller cluster's in its own.", "notes_on_the_results": {"doubts": ["With 4 Nb a learned potential gave a lower structure that came too near its periodic image, such as an endless chain, so a larger cell may hold a lower and longer shape.", "With 1, 2, 3 and 4 Nb a reacted structure lies lower in PBEsol, so the intact ones that the energies use are only metastable.", "The program questioned the state or energy of the flat cluster of 3 in r²SCAN+rVV10 (unconfirmed_state), the flat cluster in r²SCAN+rVV10 (lower_energy_magnetic_state, unconfirmed_state), the heaped cluster in r²SCAN+rVV10 (unconfirmed_state), the free atom in PBEsol (fractionally_occupied_shell) and the clean slab in r²SCAN+rVV10 (lower_energy_magnetic_state).", "The clean slab is magnetic in r²SCAN+rVV10, which may be an artefact, and the energies there include whatever of that magnetism the metal quenches."]}, "run_times": ["relaxations with a learned potential, and not DFT, 5 runs (112 atoms): 1 to 33 s each on one shared H100.", "search for a cluster's structures on the learned potential PET-MAD-S v1.6.0 (112 atoms): 725 s on 8 vCPUs (AMD EPYC).", "search for a cluster's structures on the learned potential PET-OMat-S v1.0.0 (112 atoms): 430 s on 8 vCPUs (Intel Xeon).", "PBEsol points of a first look at a cluster, in the DFT code, 10 runs (112 atoms): 10 to 16 s each on one H100.", "PBEsol points of a first look at a cluster (first steps chosen on PET-MAD-S v1.6.0, corrected to them), in the DFT code, 11 runs (112 atoms): 19 to 31 s each on one H100.", "PBEsol points of a first look at a cluster (first steps chosen on PET-OMat-S v1.0.0, corrected to them), in the DFT code, 11 runs (112 atoms): 18 to 36 s each on one H100.", "PBEsol points that relax a cluster (first steps chosen on PET-MAD-S v1.6.0, corrected to them), in the DFT code, 8 runs (112 atoms): 16 to 59 s each on one H100.", "PBEsol points that relax a cluster, in the DFT code, 2 runs (112 atoms): 16 to 22 s each on one H100.", "PBEsol points that relax a cluster, with the search for lower states (first steps chosen on PET-MAD-S v1.6.0, corrected to them), in the DFT code, 4 runs (112 atoms): 47 to 162 s each on one H100.", "PBEsol points that relax a cluster, with the search for lower states, in the DFT code (112 atoms): 151 s on one H100.", "search for a cluster's structures at the lone adatom's depth, on the learned potential PET-MAD-S v1.6.0, 3 runs (112 atoms): 146 to 234 s each on 16 vCPUs (AMD EPYC, Intel Xeon).", "search for a cluster's structures at the lone adatom's depth, on the learned potential PET-OMat-S v1.0.0, 3 runs (112 atoms): 144 to 166 s each on 16 vCPUs (AMD EPYC).", "PBEsol points that relax a cluster (first steps chosen on PET-OMat-S v1.0.0, corrected to them), in the DFT code, 2 runs (112 atoms): 21 to 22 s each on one H100.", "r²SCAN+rVV10 points that relax a cluster, with the search for lower states (first steps chosen on PET-MAD-S v1.6.0, corrected to them), in the DFT code, 2 runs (112 atoms): 150 to 242 s each on one H100.", "RPBE points that relax a cluster, with the search for lower states (first steps chosen on PET-MAD-S v1.6.0, corrected to them), in the DFT code, 2 runs (112 atoms): 54 to 98 s each on one H100.", "PBEsol single points of a cluster lifted off its slab, with the search for lower states, in the DFT code, 2 runs (4 atoms): 9 s each on one H100."]}